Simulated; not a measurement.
{"film": "amorphous In–Zn oxide (In:Zn = 1:1)", "defect": "two H in an oxygen vacancy", "series": "Pairs of H in oxygen vacancies in amorphous In–Zn oxide (In:Zn = 1:1), from site to site", "method": "Plane-wave PAW DFT in our DFT code, at the one k-point (¼, ¼, ¼) and at the film's own fixed lattice. r²SCAN found the structures, with the middle of a smooth cutoff at 330 eV in the searches and then at 540 eV. HSE06, DD-PBE0 and HISS are single points at those structures, at 510 eV. DD-PBE0 has 1/ε∞ = 0.248 of exact exchange, by the film's calculated ε∞, and HISS is a double range-separated hybrid. An even number of electrons was relaxed without spin, and then tested for a lower magnetic state in r²SCAN, but in the hybrids only at saddles with a narrow gap. \"HSE06, relaxed\" is no single point, but has each structure converged again in HSE06. At each charge DFT relaxed starting structures about the site, and for a full shell that stayed there a learned potential proposed more. The lowest form at the site was taken, which needn't be the lowest in the cell. Where hops were searched, it then settled, step by step, into any lower minimum that it reaches with its electrons kept, either over less than 0.2 eV or, if that minimum is no hop away, by a way no higher than its lowest hop. Values are for the settled form unless they say otherwise. At charge 0 only forms with both H on metals were searched, and others may lie lower. At +2, which was searched less widely, the pair is H₂, or one H on metal with a hydroxyl near it. A hop moves an O or H by over 1.5 Å to another site, or changes what an H is bonded to. It keeps any trapped electrons at every minimum and saddle on its way, and in r²SCAN has a barrier back of at least 0.15 eV. Its barrier is r²SCAN's highest saddle over the start, with no zero-point energy or correction for images. Where it has several, those within 0.1 eV of that one were tested too, and some lower ones, as where its prefactor is large. Its rate adds the waiting time over any of them that lengthens the wait by a quarter or more in some method. An untested one may still be the slowest. A rate is along that one way, and counts no time in any minimum but the start. A hop's end may fall further. A single hop may be undone, so these aren't the activation energies of diffusion. Climbing-image nudged elastic bands (NEBs) ran towards the likeliest neighbouring minima. A saddle was sought at each hump, and any that converged was relaxed down both sides, until saddles, or NEBs with no hump, joined the two ends, or a few rounds had run. The lowest hops found are given, with each sort of end in turn. Rates are from harmonic transition-state theory with quantum modes and no thermal expansion, times Skodje and Truhlar's tunnelling factor for a parabolic barrier. A prefactor is one saddle's rate divided by exp(−barrier/kT), so it includes the zero-point energy, which the barrier leaves out. Every method's rate has r²SCAN's prefactor, in which any other mode within 15 cm⁻¹ of zero counts as 15. The modes are the whole cell's, at the lower cutoff. Structures and charges are r²SCAN's. In, Ga and Zn count as bonded to O within 2.65, 2.35 and 2.5 Å, and to H within 2.45, 2.2 and 2.25. A bond to O is broken or made if it passes that by 0.15 Å on both sides. Coordinates are in Å from the O, the vacant site, the H or the middle of two H.", "film's_making": "The film is modelled by 7 cubic, periodic and stoichiometric cells of 162 atoms, with no surface and no hydrogen of their own. A learned potential cooled each from a melt, at 10 K/ps from 1,900 to 700 K, at no pressure. 5 more of this film's cells were dropped for beginning to crystallise. r²SCAN relaxed the cells to zero pressure, though a cube keeps a shear stress of about 1 GPa, and aged them: it put a vacancy (neutral, and +2) or a proton at each O, or a hydride beside each metal atom, relaxed, undid that and relaxed again, and kept any form that was over 0.04 eV lower with no O–O or metal–metal bond. A wider search can still find lower ones. A sputtered or ALD film isn't made so, and its structure may differ.", "known_errors": "At 34 sites r²SCAN's search was repeated with twice the effort and another seed. Of their 50 lowest barriers, 37 stayed within 0.05 eV. The rest moved by a median of 24%, and three several-fold, mostly as the defect began in another form. At the full cutoff and with opposite finite differences, 12 hops' r²SCAN prefactors moved by 0.08 of a decade (root mean square; 20%), but the harmonic approximation itself wasn't tested. Converged again in cells eight times as large, in r²SCAN at the lower cutoff, 61 barriers moved by 0.10 eV (root mean square; 12% of their mean), and most where the defect rearranges the film widely. Nine more had saddles whose filled level lay over r²SCAN's conduction edge or within 0.3 eV of it, and at least four of those ionised. Even with their electrons kept at the defect, the nine fell by 25% on average (17% in HSE06 at those structures), and two by over 75%. At the same structures, 31 r²SCAN barriers differed in VASP by 0.05 eV (root mean square; 6%). Against the RPA at the same structures, 36 barriers of defects with H were on average 12% lower in r²SCAN, and 7 to 8% in HSE06 and DD-PBE0, while HISS's scattered by 12%. For 24 of bare vacancies, the root mean square difference was 5% in HSE06 and DD-PBE0, 10% in r²SCAN and 14% in HISS.", "lab_check": "We found no measured barrier or rate that is known to be this defect's, so these values are unchecked. Models of films' anneals and transistors' drift that were built on like calculations have missed their tests against measurements.", "cell": {"atoms": "In36 Zn36 O90", "side_Å": 12.77, "film's_density_g/cm³": 6.32}, "site": "cell 2, site 135 (In4), an O that was chosen at random, apart from its cell's others", "charges": [{"charge": "0", "start": {"vacant_O_site_in_the_perfect_film": {"its_metals_(and_how_many_O_each_has)": "In at 2.10 Å (5 O), In at 2.14 Å (6 O), In at 2.17 Å (5 O), In at 2.18 Å (5 O)", "Bader_charge_e": -1.28, "electron's_potential_energy_over_the_mean_at_O_eV": -0.31}, "hydrogen_is": "two H on metals", "hydrogen": [{"nearest_O_Å": 2.529, "its_metals": "In at 1.80 Å (4 O), In at 1.82 Å (5 O)", "other_H_Å": 2.254, "Bader_charge_e": -0.47}, {"nearest_O_Å": 2.422, "its_metals": "In at 1.81 Å (5 O), In at 2.22 Å (4 O), In at 2.36 Å (4 O)", "other_H_Å": 2.254, "Bader_charge_e": -0.46}]}, "search": "91 relaxations at neighbouring places, 41 NEBs and 44 saddles", "ionising": "It can give electrons to the conduction band, as it becomes H₂. In r²SCAN the lowest such way found has its top 1.03 eV over the start. That is only an upper bound, and has no rate, since the band lies well over its true edge at this k-point.", "hops": [{"hop": "from two H on metals to one H on metal and a hydroxyl", "saddles_on_the_way": 2, "H_moves_Å": [0.53, 2.51], "film's_change": {"furthest_move": "O by 0.95 Å", "move_over_0.5_Å": "5 O and 2 In", "bonds_broken": "3 In–O", "bonds_made": "3 In–O"}, "saddle": {"its_unstable_mode_moves_most": "H", "hydrogen": [{"nearest_O_Å": 2.571, "its_metals": "In at 1.85 Å (4 O), In at 1.94 Å (5 O)", "other_H_Å": 2.429, "Bader_charge_e": -0.49}, {"nearest_O_Å": 1.419, "next_O_Å": 2.89, "between_those_O_Å": 2.81, "nearest_O's_metals": "In at 2.19 Å (5 O), In at 2.29 Å (5 O), In at 2.30 Å (6 O), In at 2.54 Å (5 O)", "its_metals": "In at 1.81 Å (3 O)", "other_H_Å": 2.429, "Bader_charge_e": 0.03}], "atoms_within_3.5_Å_of_the_moving_H_xyz": "H 0.00 0.00 0.00; O -0.54 -0.44 -1.24; In 0.43 0.37 1.72; H 1.39 1.90 -0.61; In -2.55 -0.19 -0.40; In 0.75 1.14 -2.28; In -0.24 -2.67 -0.78; O -1.86 -2.14 0.56; O 1.83 -2.40 -0.20; O -1.59 0.34 2.58; O 0.60 -1.74 2.54; Zn 2.91 -0.87 -0.82; O 3.26 0.33 0.58", "imaginary_wavenumber_cm⁻¹": 768}, "end": {"hydrogen_is": "one H on metal and a hydroxyl", "hydrogen": [{"nearest_O_Å": 2.599, "its_metals": "In at 1.82 Å (4 O), In at 1.91 Å (5 O)", "other_H_Å": 2.525, "Bader_charge_e": -0.49}, {"nearest_O_Å": 0.994, "next_O_Å": 2.8, "between_those_O_Å": 3.07, "nearest_O's_metals": "In at 2.26 Å (5 O), In at 2.35 Å (5 O), In at 2.38 Å (6 O)", "other_H_Å": 2.525, "Bader_charge_e": 0.49}], "trapped_electrons": {"of_the_highest_filled_level": "In with 3 O has 29% (and gains 0.99 e)"}}, "end_over_the_start_eV": {"r²SCAN": -0.22, "HSE06": -0.39, "DD-PBE0": -0.37, "HISS": -0.4, "HSE06, relaxed": -0.38}, "barrier_eV": {"r²SCAN": 0.33, "HSE06": 0.25, "DD-PBE0": 0.26, "HISS": 0.27, "HSE06, relaxed": 0.27}, "barrier's_range_across_methods": {"eV": 0.08, "percent_of_their_mean": 29}, "zero-point_change_eV": -0.03, "rates": {"100 °C": {"prefactor_THz": 25.0, "log10_of_the_rate_per_second": {"HSE06": 10.0, "DD-PBE0": 9.9, "HISS": 9.8, "HSE06, relaxed": 9.8}, "range_in_decades": 0.2, "H's_rate_over_D's": 2.3}, "250 °C": {"prefactor_THz": 16.0, "log10_of_the_rate_per_second": {"HSE06": 10.8, "DD-PBE0": 10.7, "HISS": 10.6, "HSE06, relaxed": 10.6}, "range_in_decades": 0.2, "H's_rate_over_D's": 1.8}, "400 °C": {"prefactor_THz": 13.0, "log10_of_the_rate_per_second": {"HSE06": 11.2, "DD-PBE0": 11.2, "HISS": 11.1, "HSE06, relaxed": 11.1}, "range_in_decades": 0.1, "H's_rate_over_D's": 1.6}}, "notes": ["At the saddle, in r²SCAN, the highest filled level lies over the conduction edge or within 0.3 eV of it, so in a larger cell the band may take its electrons.", "At the end, in r²SCAN, the highest filled level lies over the conduction edge or within 0.3 eV of it, so in a larger cell the band may take its electrons."]}, {"hop": "H moves among the metals", "saddles_on_the_way": 1, "H_moves_Å": [3.71, 1.24], "film's_change": {"furthest_move": "O by 0.66 Å", "move_over_0.5_Å": "2 O"}, "saddle": {"its_unstable_mode_moves_most": "H", "hydrogen": [{"nearest_O_Å": 2.209, "its_metals": "In at 1.75 Å (3 O), Zn at 1.96 Å (4 O)", "other_H_Å": 2.555, "Bader_charge_e": -0.4}, {"nearest_O_Å": 2.554, "its_metals": "In at 1.90 Å (5 O), In at 2.14 Å (3 O), In at 2.41 Å (5 O)", "other_H_Å": 2.555, "Bader_charge_e": -0.5}], "atoms_within_3.5_Å_of_the_moving_H_xyz": "H 0.00 0.00 0.00; In -0.08 1.53 0.84; Zn -0.18 -1.95 0.02; O -0.61 -1.21 -1.75; Zn 0.65 0.50 -2.12; O -0.37 -1.43 1.89; O 1.19 1.95 -0.88; H -2.06 0.84 1.27; In -2.33 -0.08 -1.38; O -1.07 1.48 -2.70; O 0.38 1.69 2.80; In -2.41 -0.74 2.27", "imaginary_wavenumber_cm⁻¹": 302}, "end": {"hydrogen_is": "two H on metals", "hydrogen": [{"nearest_O_Å": 2.531, "its_metals": "Zn at 1.82 Å (4 O), In at 1.95 Å (5 O)", "other_H_Å": 4.197, "Bader_charge_e": -0.45}, {"nearest_O_Å": 2.551, "its_metals": "In at 1.86 Å (4 O), In at 2.04 Å (5 O), In at 2.44 Å (5 O)", "other_H_Å": 4.197, "Bader_charge_e": -0.49}]}, "end_over_the_start_eV": {"r²SCAN": -0.33, "HSE06": -0.3, "DD-PBE0": -0.31, "HISS": -0.25, "HSE06, relaxed": -0.29}, "barrier_eV": {"r²SCAN": 0.71, "HSE06": 0.66, "DD-PBE0": 0.67, "HISS": 0.69, "HSE06, relaxed": 0.68}, "barrier's_range_across_methods": {"eV": 0.05, "percent_of_their_mean": 8}, "zero-point_change_eV": -0.04, "rates": {"100 °C": {"prefactor_THz": 21.0, "log10_of_the_rate_per_second": {"r²SCAN": 3.7, "HSE06": 4.4, "DD-PBE0": 4.3, "HISS": 3.9, "HSE06, relaxed": 4.2}, "range_in_decades": 0.7, "H's_rate_over_D's": 1.7}, "250 °C": {"prefactor_THz": 17.0, "log10_of_the_rate_per_second": {"r²SCAN": 6.3, "HSE06": 6.9, "DD-PBE0": 6.8, "HISS": 6.5, "HSE06, relaxed": 6.7}, "range_in_decades": 0.5, "H's_rate_over_D's": 1.5}, "400 °C": {"prefactor_THz": 15.0, "log10_of_the_rate_per_second": {"r²SCAN": 7.8, "HSE06": 8.2, "DD-PBE0": 8.2, "HISS": 8.0, "HSE06, relaxed": 8.1}, "range_in_decades": 0.4, "H's_rate_over_D's": 1.5}}}, {"hop": "from two H on metals to H₂", "saddles_on_the_way": 2, "H_moves_Å": [4.28, 3.5], "film's_change": {"furthest_move": "O by 0.59 Å", "move_over_0.5_Å": "3 O", "bonds_made": "1 In–O and 1 Zn–O"}, "saddle": {"its_unstable_mode_moves_most": "H", "hydrogen": [{"nearest_O_Å": 2.583, "its_metals": "In at 2.20 Å (4 O), In at 2.26 Å (4 O), In at 2.35 Å (5 O)", "other_H_Å": 0.916, "Bader_charge_e": -0.09}, {"nearest_O_Å": 2.357, "its_metals": "In at 1.85 Å (4 O)", "other_H_Å": 0.916, "Bader_charge_e": -0.22}], "atoms_within_3.5_Å_of_the_moving_H_xyz": "H 0.00 0.00 0.00; H -0.69 -0.50 0.33; In 2.00 0.91 0.04; In -0.02 -1.28 1.87; In 0.11 -0.42 -2.30; In -0.85 2.33 -0.45; O 2.01 -1.38 0.86; O -1.37 1.80 1.46; O -1.26 -2.03 -1.37; O -1.17 1.23 -2.22; O 1.12 3.05 -0.45; Zn 2.17 -2.40 -0.78; O 1.85 -1.55 -2.47; O -2.11 -1.17 2.50", "imaginary_wavenumber_cm⁻¹": 510}, "end": {"hydrogen_is": "H₂", "hydrogen": [{"nearest_O_Å": 1.926, "other_H_Å": 0.747, "Bader_charge_e": 0.06}, {"nearest_O_Å": 2.205, "its_metals": "Zn at 2.21 Å (4 O), In at 2.41 Å (5 O)", "other_H_Å": 0.747, "Bader_charge_e": -0.1}], "trapped_electrons": {"of_the_highest_filled_level": "In with 4 O has 16% (and gains 0.59 e), In with 5 O has 8% (and gains 0.28 e)", "closest_of_those_metals": "In–In at 3.15 Å, against 3.60 in the perfect film"}}, "end_over_the_start_eV": {"r²SCAN": -0.17, "HSE06": -0.09, "DD-PBE0": -0.07, "HISS": 0.2, "HSE06, relaxed": -0.1}, "barrier_eV": {"r²SCAN": 1.11, "HSE06": 1.08, "DD-PBE0": 1.1, "HISS": 1.2, "HSE06, relaxed": 1.1}, "barrier's_range_across_methods": {"eV": 0.12, "percent_of_their_mean": 11}, "zero-point_change_eV": -0.01, "rates": {"100 °C": {"prefactor_THz": 13.0, "log10_of_the_rate_per_second": {"HSE06": -1.5, "DD-PBE0": -1.8, "HISS": -3.1, "HSE06, relaxed": -1.7}, "range_in_decades": 1.6, "H's_rate_over_D's": 1.6}, "250 °C": {"prefactor_THz": 11.0, "log10_of_the_rate_per_second": {"HSE06": 2.6, "DD-PBE0": 2.4, "HISS": 1.5, "HSE06, relaxed": 2.5}, "range_in_decades": 1.1, "H's_rate_over_D's": 1.5}, "400 °C": {"prefactor_THz": 11.0, "log10_of_the_rate_per_second": {"HSE06": 4.9, "DD-PBE0": 4.8, "HISS": 4.0, "HSE06, relaxed": 4.8}, "range_in_decades": 0.9, "H's_rate_over_D's": 1.4}}, "notes": ["At the saddle, in r²SCAN, the highest filled level lies over the conduction edge or within 0.3 eV of it, so in a larger cell the band may take its electrons.", "At the end, in r²SCAN, the highest filled level lies over the conduction edge or within 0.3 eV of it, so in a larger cell the band may take its electrons."]}], "notes": ["It also shifts to and from a neighbouring place, over less than 0.2 eV and with too low a barrier back to count as a hop."]}], "note_on_the_runs": "A run of rough relaxations has up to four, with the time of all and the steps of the longest.", "run_times": ["rough r²SCAN relaxations of a search, in our DFT code, 24 runs (163 atoms): 293 to 745 s each on 8 vCPUs (AMD EPYC).", "rough r²SCAN bands, with their saddles and descents, in our DFT code, 41 runs (163 atoms): 145 to 2,149 s each on 8 vCPUs (AMD EPYC).", "r²SCAN saddle search and single point, in our DFT code, 4 runs (163 atoms): 210 to 567 s each on 8 vCPUs (AMD EPYC).", "single points in HSE06, DD-PBE0, HISS, with the search for lower states, in our DFT code, 6 runs (163 atoms): 36 to 96 s each on one H200.", "HSE06 saddle search and single point, in our DFT code, 3 runs (163 atoms): 25 to 26 s each on one H200.", "r²SCAN relaxation and single point, in our DFT code, 3 runs (163 atoms): 160 to 329 s each on 8 vCPUs (AMD EPYC).", "HSE06 relaxation and single point, in our DFT code, 3 runs (163 atoms): 19 to 24 s each on one H200.", "the whole cell's rough r²SCAN force constants, by finite differences, in our DFT code, 4 runs (163 atoms): 150 to 162 s each on one H200."]}